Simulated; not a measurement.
{"property": "local vibrational modes of a defect", "host": "bixbyite In₂O₃", "formula": "In2O3", "defect": "an interstitial F paired with an interstitial H", "symbol": "F_i–H_i", "charge": "0", "space_group_of_the_host": "Ia-3", "series": ["Local modes of an interstitial H paired with another defect, in bixbyite In₂O₃", "Local modes of F_i–H_i in bixbyite In₂O₃, by charge", "Local modes of F_i–H_i(0) across hosts"], "method": "Every value is calculated by DFT, and not measured, in the plane-wave PAW program VASP 6.6.1, and is in the meta-GGA r²SCAN unless it's under another method's name. The cell has 80 sites, on the lattice of r²SCAN in our DFT code, with one mean-value k-point, a cutoff of 500 eV and the PAW files F_GW_new, H_GW, In_d and O_GW_new. Each run began with a rough one in PBEsol. The form and spin that it starts from were the lowest at this charge in HSE06, in a search of many sites, shapes and spins in our DFT code, on an earlier build, in which this charge is stable for some Fermi levels. That leaves out states whose carrier spreads into the host's bands. Such a search misses a lower form in about 4% of cases. r²SCAN relaxed that start, and moved each light atom (H#1 and F#2) by ±0.02 Å along three axes. The other force constants began as the perfect supercell's in r²SCAN, with guessed springs for new bonds. Those that a local mode needs were then calculated, by further moves along it, until at least 95% of it lay along calculated moves. That analysis is by our own code. To compare methods, the screened hybrid HSE06 and the GGAs PBEsol and RPBE were each set to relax the defect in that cell, and to move it there along the highest of those modes, up to three (only the highest of a degenerate set), allowing for a small change in their shape. All keep that one lattice. Each method's own would change its values. A stretch's anharmonic levels solve Schrödinger's equation on r²SCAN's curve along that mode alone. That leaves out its coupling to bends, rotation and the neighbours' own motion, which matters most for H between two atoms or in a strong hydrogen bond. There is no dispersion term, spin–orbit coupling, temperature or zero-point expansion of the lattice.", "lab_check": "For modes of H, r²SCAN passed a check against 43 measured lines, mostly stretches, in Si, Ge, III–V and II–VI compounds and oxides. Taking the anharmonic fundamental where one is given, it was 3.3% off on average and 12% at worst, and its changes between defects in one host were 15% off, with the right sign in all 61 that were over 3%. Ten of those stretches have only a harmonic value, which was 5% too high on average. With the same anharmonic shifts, HSE06 was about 4% off (mostly too high), PBEsol 6% (mostly too low) and RPBE 3%. For modes of heavier atoms, r²SCAN passed a check against 45 measured lines in semiconductors, with none in an oxide. It found no mode for one. Its harmonic values of the rest were 2.0% off on average and 9% at worst, and its changes between defects in one host were 8% off, with the right sign in 269 of the 270 that were over 3%. HSE06 was about 2% off, and PBEsol and RPBE 3 to 4% too low. Over both H and heavier atoms, 45 isotope shifts were 4.6% off. Most of the measured lines were read in abstracts, reviews and tables, and no mode in a gap of the host's bands was among them.", "known_error": "In 95 defects in oxides, nitrides and other crystals with wide gaps, a cell of about twice this size changed local modes by 0.5% on average and 2.6% at most, but for one that relaxed otherwise. A 2×2×2 k-mesh changed those of about 120 defects by 0.2% on average and 3% at most. Harder PAW files at 950 eV changed 115 defects' modes by 0.5% on average and 7% at most. Moving every atom changed three defects' by at most 0.2%. A mode near a band's edge can count as local in one cell and not in another, and one can be missed if it's weakly localised, above all in a gap, or if it lies mostly on a displaced neighbour. Under 1,000 cm⁻¹ HSE06's values, which come from its forces, are now and then rough. ", "definitions": "A local mode here lies outside the perfect crystal's phonon bands (over 1% above their top, or in a gap and 2.5% clear of them), and has at least 30% of its kinetic energy on the light atoms and their neighbours. The defect's other atoms may have modes of their own, which are given apart, and only where they were calculated and lie over 2% above the bands. The point group is that of the atoms within about 3 Å of the defect, to 0.05 Å. Modes that it makes degenerate are given as one, at their mean, since the cell's shape and its k-points can split them, and can lower the point group too. Wavenumbers are harmonic unless they're called anharmonic, and are for each element's commonest isotope. Whether a mode shows in infrared absorption or Raman scattering isn't calculated. A light atom's force constants and own wavenumbers are with every other atom held, along its three principal axes, and aren't lines of a spectrum. Its quartiles are those of the wavenumbers among which its kinetic energy along that axis is shared once all atoms move. Inside the host's bands these are rough, since they rest mostly on the perfect crystal's force constants, and are no sharp lines. A small v is a vacancy.", "notes": ["The perfect host's force constants were calculated with the PAW file In_d_GW in place of In_d."], "structure_in_r²SCAN": {"shape": "One H lies between the sites, with 1 O at 0.98 Å. One F lies between the sites, with 3 In at 2.14 to 2.41 Å and 5 O at 2.44 to 2.75 Å. Those two atoms are 3.36 Å apart. Of the host's other atoms, these have drawn apart: O–In from 2.21 to 3.24 Å.", "point_group": "C1", "atoms_Å": {"H#1": "0.000 0.000 0.000", "F#2": "1.991 -2.665 0.501", "O#3": "0.676 -0.542 0.456", "In#4": "3.005 -1.916 2.233", "In#5": "0.355 -2.268 -0.835", "In#6": "3.181 -4.583 -0.351", "O#7": "4.197 -3.365 1.272", "O#8": "1.676 -3.838 -1.694", "O#9": "-1.064 1.430 0.688", "O#10": "1.753 1.780 1.179", "O#11": "1.280 -3.254 -4.327", "O#12": "-0.698 1.880 3.500", "O#13": "6.803 -3.708 0.705"}, "largest_force_left_eV/Å": 0.008}, "electrons_in_r²SCAN": {"net_spin_μB": 0, "least_gap_within_one_spin_at_the_k_point_eV": 2.57, "energies_of_other_net_spins_above_it_unrelaxed_eV": {"2 μB": 2.59}}, "top_of_the_host's_phonon_bands_in_r²SCAN": "628 cm⁻¹, from the force constants of a perfect cell of 160 sites. Those lack the long-range field of the longest longitudinal optical waves, which may lie higher, or in a gap. Without that field a gap among the optical bands can also close, and a mode in it then isn't listed.", "local_modes": [{"r²SCAN_wavenumber_cm⁻¹": 3456, "degeneracy": 1, "lies": "450% above the host's phonon bands", "motion": "It mainly stretches O#3–H#1.", "shares_of_its_kinetic_energy": {"H#1": 0.94, "O#3": 0.06}, "moves_for_a_longest_of_1": {"H#1": "-0.69 0.55 -0.47", "O#3": "0.04 -0.03 0.03"}, "changes_of_bonds_with_those_moves": {"H#1–O#3": 1.06}, "direction_of_H#1's_move": "9° from a ⟨111⟩ direction", "isotopes_in_r²SCAN": [{"change": "D in place of H at H#1", "wavenumber_cm⁻¹": 2513, "shift_cm⁻¹": -942.9, "ratio_of_H's_to_D's": 1.375}, {"change": "¹⁸O in place of ¹⁶O at O#3", "wavenumber_cm⁻¹": 3445, "shift_cm⁻¹": -10.8}], "anharmonic_in_r²SCAN": {"fundamental_cm⁻¹": 3251, "change_from_the_harmonic_%": -6.0, "first_overtone_cm⁻¹": 6281, "fundamental_with_D_cm⁻¹": 2406, "ratio_of_H's_to_D's": 1.351, "change_in_O#3–H#1_in_Å_and_energy_in_eV": ["-0.258 2.902", "-0.129 0.487", "0.000 0.000", "0.129 0.255", "0.258 0.760", "0.387 1.288", "0.516 1.751"]}, "by_method_cm⁻¹": {"r²SCAN": 3456, "HSE06": 3543, "PBEsol": 3260, "RPBE": 3368}, "methods'_range_as_%_of_their_mean": 8.3}, {"r²SCAN_wavenumber_cm⁻¹": 978, "degeneracy": 1, "lies": "56% above the host's phonon bands", "motion": "H#1 moves across its bond to O#3: a bend, or wag.", "shares_of_its_kinetic_energy": {"H#1": 0.94, "O#3": 0.04}, "moves_for_a_longest_of_1": {"H#1": "0.49 -0.14 -0.86", "O#3": "-0.02 0.01 0.04"}, "direction_of_H#1's_move": "17° from a ⟨110⟩ direction", "isotopes_in_r²SCAN": [{"change": "D in place of H at H#1", "no_value": "It then mixes with other modes, or no longer counts as local."}, {"change": "¹⁸O in place of ¹⁶O at O#3", "wavenumber_cm⁻¹": 976, "shift_cm⁻¹": -2.0}], "by_method_cm⁻¹": {"r²SCAN": 978, "HSE06": 992, "PBEsol": 950, "RPBE": 950}, "methods'_range_as_%_of_their_mean": 4.4}, {"r²SCAN_wavenumber_cm⁻¹": 946, "degeneracy": 1, "lies": "51% above the host's phonon bands", "motion": "H#1 moves across its bond to O#3: a bend, or wag.", "shares_of_its_kinetic_energy": {"H#1": 0.94, "O#3": 0.04}, "moves_for_a_longest_of_1": {"H#1": "-0.55 -0.82 -0.17", "O#3": "0.02 0.04 0.01"}, "direction_of_H#1's_move": "15° from a ⟨110⟩ direction", "isotopes_in_r²SCAN": [{"change": "D in place of H at H#1", "no_value": "It then mixes with other modes, or no longer counts as local."}, {"change": "¹⁸O in place of ¹⁶O at O#3", "wavenumber_cm⁻¹": 944, "shift_cm⁻¹": -1.9}], "by_method_cm⁻¹": {"r²SCAN": 946, "HSE06": 932, "PBEsol": 877, "RPBE": 911}, "methods'_range_as_%_of_their_mean": 7.5}, {"r²SCAN_wavenumber_cm⁻¹": 689, "degeneracy": 1, "lies": "10% above the host's phonon bands", "motion": "It's mostly a motion of other atoms, with under a tenth of its kinetic energy on H#1 and F#2.", "shares_of_its_kinetic_energy": {"O#7": 0.7, "O#13": 0.09, "F#2": 0.07}, "moves_for_a_longest_of_1": {"F#2": "-0.22 0.02 -0.17", "O#3": "0.00 -0.05 -0.03", "O#7": "0.73 -0.68 0.06", "O#8": "0.02 0.01 0.05", "O#10": "0.03 0.04 0.01", "O#13": "-0.30 0.04 0.16"}, "changes_of_bonds_with_those_moves": {"F#2–In#4": 0.26, "F#2–In#5": -0.29, "F#2–O#7": 1.14, "F#2–O#3": -0.18, "F#2–O#8": -0.22}, "isotopes_in_r²SCAN": [{"change": "¹⁸O in place of ¹⁶O at O#7", "wavenumber_cm⁻¹": 664, "shift_cm⁻¹": -25.1}]}, {"r²SCAN_wavenumber_cm⁻¹": 655, "degeneracy": 1, "lies": "4% above the host's phonon bands, but so near them that the longest longitudinal optical waves, which the cell lacks, may reach it", "motion": "It's mostly a motion of other atoms, with under a tenth of its kinetic energy on H#1 and F#2.", "shares_of_its_kinetic_energy": {"O#8": 0.52, "O#11": 0.16}, "moves_for_a_longest_of_1": {"H#1": "0.00 -0.06 -0.07", "F#2": "-0.01 0.08 0.10", "O#3": "0.00 -0.04 -0.04", "O#7": "0.07 -0.07 0.05", "O#8": "-0.67 -0.11 -0.74", "O#10": "0.01 0.06 0.01", "O#11": "0.11 -0.31 0.46", "O#12": "0.03 0.09 0.11", "O#13": "0.09 -0.05 -0.05"}, "changes_of_bonds_with_those_moves": {"F#2–In#4": -0.11, "F#2–In#6": 0.11, "F#2–O#7": 0.1, "F#2–O#3": -0.1, "F#2–O#8": 0.9}, "isotopes_in_r²SCAN": [{"change": "¹⁸O in place of ¹⁶O at O#8", "wavenumber_cm⁻¹": 641, "shift_cm⁻¹": -13.7}]}, {"r²SCAN_wavenumber_cm⁻¹": 635, "degeneracy": 1, "lies": "1% above the host's phonon bands, but so near them that the longest longitudinal optical waves, which the cell lacks, may reach it", "motion": "It's mostly a motion of other atoms, with under a tenth of its kinetic energy on H#1 and F#2.", "shares_of_its_kinetic_energy": {"O#3": 0.31, "O#10": 0.23, "O#12": 0.06, "O#9": 0.05, "H#1": 0.03}, "moves_for_a_longest_of_1": {"H#1": "0.04 0.76 0.64", "F#2": "0.09 -0.02 0.09", "O#3": "-0.04 0.61 0.57", "O#7": "0.10 -0.08 0.02", "O#8": "-0.11 -0.03 -0.13", "O#9": "0.29 0.00 0.18", "O#10": "-0.44 -0.55 -0.16", "O#11": "-0.04 0.05 -0.08", "O#12": "-0.04 -0.23 -0.29", "O#13": "-0.02 0.02 0.04"}, "changes_of_bonds_with_those_moves": {"F#2–In#4": -0.12, "F#2–In#5": 0.14, "F#2–O#3": 0.59, "F#2–O#8": 0.23}, "isotopes_in_r²SCAN": [{"change": "D in place of H at H#1", "no_value": "It then mixes with other modes, or no longer counts as local."}]}], "light_atoms_in_r²SCAN": [{"atom": "H#1", "neighbours_Å": {"O#3": 0.979}, "nearest_N_O_or_F_that_it_faces": "O#9, at 1.91 Å from it and 2.64 Å from O#3, with an angle of 129° at the H", "principal_axes": [{"axis": "-0.69 0.55 -0.47", "force_constant_eV/Å²": 41.8, "own_wavenumber_cm⁻¹": 3358, "quartiles_cm⁻¹": [3460, 3460, 3460]}, {"axis": "0.53 -0.06 -0.84", "force_constant_eV/Å²": 3.39, "own_wavenumber_cm⁻¹": 956, "quartiles_cm⁻¹": [980, 980, 980]}, {"axis": "0.49 0.83 0.25", "force_constant_eV/Å²": 3.16, "own_wavenumber_cm⁻¹": 923, "quartiles_cm⁻¹": [950, 950, 950]}], "harmonic_zero_point_energy_saved_by_D_meV": 93}, {"atom": "F#2", "neighbours_Å": {"In#4": 2.142, "In#5": 2.15, "In#6": 2.412, "O#7": 2.439, "O#3": 2.498, "O#8": 2.509}, "principal_axes": [{"axis": "-0.72 0.01 -0.70", "force_constant_eV/Å²": 17.4, "own_wavenumber_cm⁻¹": 499, "quartiles_cm⁻¹": [410, 500, 540]}, {"axis": "-0.42 0.79 0.44", "force_constant_eV/Å²": 6.68, "own_wavenumber_cm⁻¹": 309, "quartiles_cm⁻¹": [240, 250, 340]}, {"axis": "0.55 0.61 -0.57", "force_constant_eV/Å²": 2.0, "own_wavenumber_cm⁻¹": 169, "quartiles_cm⁻¹": [110, 130, 160]}]}], "bonds_by_method_Å": {"H#1–O#3": {"r²SCAN": 0.979, "HSE06": 0.975, "PBEsol": 0.997, "RPBE": 0.986}, "H#1···O#9": {"r²SCAN": 1.911, "HSE06": 1.913, "PBEsol": 1.881, "RPBE": 1.881}, "mean from F#2 to In#4 and In#5": {"r²SCAN": 2.146, "HSE06": 2.144, "PBEsol": 2.148, "RPBE": 2.158}}, "host_crystal": {"primitive_cell_Å": ["5.0785 5.0785 5.0785", "5.0785 -5.0785 -5.0785", "-5.0785 5.0785 -5.0785"], "supercell_matrices": {"80 sites": [[1, 0, 1], [0, 1, 1], [-1, -1, 0]]}}, "run_times": ["r²SCAN relaxation, force constants and local modes, in VASP, in the small cell (82 atoms): 5,732 s on 16 vCPUs (AMD EPYC).", "HSE06 relaxation and displacements, in VASP, in the small cell (82 atoms): 3,251 s on 32 vCPUs (AMD EPYC).", "PBEsol relaxation and displacements, in VASP, in the small cell (82 atoms): 523 s on 16 vCPUs (AMD EPYC).", "RPBE relaxation and displacements, in VASP, in the small cell (82 atoms): 613 s on 16 vCPUs (AMD EPYC).", "r²SCAN single point at another spin, in VASP, in the small cell (82 atoms): 239 s on 16 vCPUs (AMD EPYC)."]}